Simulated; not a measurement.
{"formula": "V2Te9", "space_group": "C2/c", "property": "magnetic ground state among collinear orders", "method": {"name": "r²SCAN+rVV10", "program": "dft", "known_error": "On insulators without a U in our tests, it told rightly whether a magnet has a net moment or is an antiferromagnet in 124 of 135, missed measured ordered moments by 0.4 μB on average, and gave an order to 9 of 22 that really have none. Its competing phases and elements may have used one too. Put on one zero, their energies agreed within 0.13 meV per atom in nine of ten, but about one magnetic run in fifty ended in another state."}, "notes": ["The moments are spins alone, and a site's is that within a sphere whose radius is about 0.4 of its atom's shortest bond.", "A label such as Te1 counts that element's sites, in the structure's order.", "The values with spin–orbit coupling rest on a further run, with no atom moved and the spins started along c. All the others leave it out.", "Without a U, the gap in r²SCAN+rVV10 of a compound with moments on an open d shell can be several times too narrow."], "caution": "Some of these results are doubtful; see the notes after them.", "structure": {"cell": {"a": 11.591, "b": 13.479, "c": 8.926, "beta": 93.46}, "sites": [["V", "8f", 0.1244, 0.2348, 0.4126], ["Te", "4e", 0, 0.086, 0.25], ["Te", "8f", 0.0648, 0.1515, 0.9484], ["Te", "8f", 0.1009, 0.3202, 0.1185], ["Te", "8f", 0.1637, 0.3362, 0.684], ["Te", "8f", 0.2469, 0.4163, 0.4386]], "relaxed_in": "r²SCAN+rVV10", "starting_structure": "a guess, made by putting other elements into another crystal's structure, and relaxing or resizing it with learned potentials"}, "values": {"magnetic_order": "antiferromagnetic", "kind_of_order_is_decided_in_this_method": true, "net_moment_μB_per_formula_unit": 0.0, "site_moments_μB": {"V": [1.52, -1.52], "Te1": [0.07, -0.07], "Te2": [0.06, -0.06], "Te3": [0.11, -0.11]}, "with_spin_orbit": {"sizes_of_spin_moments_μB": {"V": 1.53}}, "without_it_on_the_same_k_points": {"sizes_of_spin_moments_μB": {"V": 1.52}}, "list_of_orders": [{"order": "the ground state's order (spins opposed in all of the V–V pairs at 3.24 Å, none at 3.97 Å and none at 7.17 Å)", "energy_meV_per_magnetic_atom": -126}, {"order": "spins opposed in all of the V–V pairs at 3.24 Å, none at 3.97 Å and all at 7.17 Å", "energy_meV_per_magnetic_atom": -119}, {"order": "spins opposed in all of the V–V pairs at 3.24 Å, all at 3.97 Å and all at 7.17 Å", "energy_meV_per_magnetic_atom": -119}, {"order": "spins opposed in none of the V–V pairs at 3.24 Å, none at 3.97 Å and all at 7.17 Å", "energy_meV_per_magnetic_atom": -9.1}, {"order": "parallel spins", "energy_meV_per_magnetic_atom": 0}]}, "ground_state": {"method": "r²SCAN+rVV10", "program": "dft", "energy_above_hull_meV_per_atom": 89}, "notes_on_the_results": {"notes": ["By their coarse meshes of k-points, the list's energies can be several meV off.", "Spins are opposed in all of the V–V pairs at 3.24 Å and in none at 3.97 Å. The spins form alternating (102) layers, 2.0 Å apart.", "This is the lowest state found from 18 collinear starts. The list's distances and energies, per V, are from rougher runs with fewer k-points, on one structure close to the final one. With the two compared states relaxed and with the full k-points, this state lies 92 meV per V below parallel spins. The list leaves out further states, from +7.0 up. In the list, the state at 0 is a metal.", "Parallel spins gain 65 meV per V over the state without moments, to which they first led, when they are relaxed from the opposed order's symmetrised structure and larger moments. That shifts atoms by up to 0.19 Å, and the gain includes any tilts or other moves that come with it. The comparison of the orders is with that state."]}}